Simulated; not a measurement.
{"material": "Pbcn MgNb₂O₆(100) on Pnma Ca₂SiO₄(010)", "family": "junctions of semiconductors and insulators", "design": {"substrate": "Ca2SiO4", "film": "MgNb2O6", "fit": 1}, "method": "One abrupt interface between two stoichiometric slabs in vacuum, at 0 K, with the film strained to the substrate. Indices are on the axes of each space group's standard setting. Each crystal was relaxed beforehand in r²SCAN+rVV10 in VASP. The learned potential PET-MAD ranked its faces and endings, and with D3 chose the arrangement, and but for magnetic metals and some other magnets set the film's thinning and inner displacements and each slab's far face, which DFT holds as they are. r²SCAN+rVV10 in our DFT code (PAW, 480 eV, dipole correction) relaxed up to 6 Å on each side of the interface, and the same atoms of each slab alone, for up to three pairs of endings. The values are those of the pair with the highest work of separation less the cost of its two cuts, which is the potential's less what the bare slabs gain in DFT. Band edges are those of the unstrained bulk crystals in HSE06, plus any spin–orbit shift from r²SCAN in VASP, lined up by the atoms' potentials in each slab's middle, and followed to the interface along any field there.", "check_against_measurements": {"summary": "The valence offsets were compared with published measurements on 103 pairs, whatever face was measured, and the conduction offsets on 40, many of them derived from measured gaps. They were 0.91 and 0.93 eV off (root mean square). Half of the valence offsets were within 0.38 eV, but 19 missed by over 1 eV, and the worst by 3.9 eV. Sorted afterwards, those with a face that is said to be made neutral by a partly filled plane, or with a warning of a field, did no better than predicting no change, and those with a gap of over 6 eV were about 1.2 eV off. The work and the dipole are unchecked. About a fifth of the library was added after this comparison: most of its magnets, ordered alloys and semimetals, every crystal of over 24 atoms, and those with Pr, Nd or a noble gas.", "properties": {"valence offset": {"bar": "missed, with a mean error in a change of 0.92 eV, against a bar of 0.35 and 1.76 for predicting no change", "least_change_taken_as_resolved": "0.95 eV"}, "conduction offset": {"bar": "missed, with a mean error in a change of 0.70 eV, against a bar of 0.35 and 1.42 for predicting no change", "least_change_taken_as_resolved": "0.95 eV"}}}, "warnings": ["Only those faces of Ca₂SiO₄ that have small cells were tried, so it may have one of lower energy.", "Only those faces of MgNb₂O₆ that have small cells were tried, so it may have one of lower energy.", "Nothing tests how far the two crystals would react in time, or whether this interface could be grown. Other faces, endings or oxygen contents can give very different values."], "caution": "Some of these results are doubtful; see the notes after them.", "substrate": {"formula": "Ca2SiO4", "space_group": "Pnma", "lattice_lengths_A": [11.174, 6.745, 5.072], "face": "(010)", "cells_in_the_ending": 1, "outer_planes_before_relaxing": "Ca, O₂ at 0.4 Å, Ca₂Si₂O₄ at 1.7 Å (the cut goes through a plane of Ca₂, and leaves it partly filled, with Ca)", "on_the_relaxed_bare_face": "each element's outermost atom lies at a depth of 0.0 Å for Ca, 0.0 Å for O and 1.4 Å for Si", "hse06_gap_eV": 5.93, "r2scan_rvv10_gap_without_spin_orbit_coupling_eV": 4.7, "spin_orbit_coupling_included": false, "bare_ionisation_energy_eV": 6.4, "bare_electron_affinity_eV": 0.47}, "film": {"formula": "MgNb2O6", "space_group": "Pbcn", "lattice_lengths_A": [14.157, 5.684, 5.014], "face": "(100)", "cells_in_the_ending": 1, "outer_planes_before_relaxing": "Mg, O₄ at 1.2 Å, Nb₂ at 2.3 Å (the cut goes through a plane of Mg₂, and leaves it partly filled, with Mg)", "on_the_relaxed_bare_face": "each element's outermost atom lies at a depth of 0.0 Å for Mg, 0.4 Å for O and 1.6 Å for Nb", "note": "The lattice lengths are the unstrained crystal's, and the bare levels the strained film's.", "hse06_gap_eV": 5.18, "r2scan_rvv10_gap_without_spin_orbit_coupling_eV": 4.09, "spin_orbit_coupling_included": true, "bare_ionisation_energy_eV": 6.68, "bare_electron_affinity_eV": 1.5}, "fit": "2 cells of MgNb₂O₆(100) on 1 of Ca₂SiO₄(010), with [001] along [001], in 56.7 Å² and 192 atoms; the film is strained by +1.2% and −1.7% in the plane and +0.4% along its normal", "values": {"valence_offset_eV": -0.21, "conduction_offset_eV": -0.96, "work_of_separation_J_per_m2": 1.89, "shortest_distance_across_A": 1.88, "interface_dipole_eV": 0.07, "alignment": "staggered (type II), with the lower conduction edge in MgNb₂O₆ and the higher valence edge in Ca₂SiO₄"}, "standard_errors": {}, "definitions": {"valence_offset_eV": "The film's valence edge less the substrate's.", "conduction_offset_eV": "The film's conduction edge less the substrate's.", "work_of_separation_J_per_m2": "The energy to part the interface into two relaxed slabs, with the film still strained.", "shortest_distance_across_A": "The shortest distance between an atom of the substrate and one of the film.", "interface_dipole_eV": "How far joining raises the film's levels against the substrate's, from where a common vacuum level puts them."}, "search": ["the learned potential PET-MAD, with D3's dispersion, relaxed 32 placings, and has a work of separation of 1.98 J/m² for this one", "Ca₂SiO₄ ends, before relaxing and in one cell of its face, in Ca, O₂ at 0.4 Å, Ca₂Si₂O₄ at 1.7 Å (the cut goes through a plane of Ca₂, and leaves it partly filled, with Ca)", "MgNb₂O₆ ends, before relaxing and in one cell of its face, in Mg, O₄ at 1.2 Å, Nb₂ at 2.3 Å (the cut goes through a plane of Mg₂, and leaves it partly filled, with Mg)"], "other_endings": [], "bonding": "shortest distance across 1.88 Å (Mg–O, the film's atom first); contacts within 1.17 times their covalent radii and 0.7 Å of both atoms' shortest: Mg–O 3.5 per nm² at 1.88–1.89 Å, O–Ca 5.3 per nm² at 2.25–2.49 Å", "structure": {"cell_A": [[5.072, 0.0, 0.0], [0.0, 11.174, 0.0], [0.0, 0.0, 56.0]], "symbols": "Ca O O Ca Ca Si Si O O O O O O Ca Ca O O Ca Ca Si Si O O O O O O Ca Ca O O Ca Ca Si Si O O O O O O Ca Ca O O Ca Ca Si Si O O O O O O Ca Ca O O Ca Ca Si Si O O O O O O Ca Ca O O Ca Ca Si Si O O O O O O Ca Mg O O O O Nb Nb O O O O Nb Nb O O O O Mg Mg O O O O Nb Nb O O O O Nb Nb O O O O Mg Mg O O O O Nb Nb O O O O Nb Nb O O O O Mg Mg O O O O Nb Nb O O O O Nb Nb O O O O Mg Mg O O O O Nb Nb O O O O Nb Nb O O O O Mg Mg O O O O Nb Nb O O O O Nb Nb O O O O Mg", "substrate_atoms": 84, "positions_from_the_learned_potential_A": [[4.86, 10.66, 7.3], [4.6, 8.24, 7.79], [3.61, 1.5, 7.32], [4.94, 3.19, 8.68], [2.58, 8.6, 9.07], [2.82, 1.03, 8.65], [4.88, 6.88, 8.74], [4.28, 5.37, 8.44], [3.41, 10.69, 8.9], [1.18, 0.95, 8.56], [1.39, 6.76, 8.94], [3.42, 1.92, 9.91], [4.05, 7.29, 10.15], [2.63, 5.45, 10.19], [5.04, 0.12, 10.46], [1.41, 9.44, 10.8], [0.97, 3.67, 10.72], [5.06, 7.98, 12.07], [2.58, 2.48, 12.1], [2.15, 10.13, 12.09], [0.38, 4.49, 12.03], [1.09, 5.97, 12.01], [1.51, 0.48, 12.1], [3.77, 10.17, 12.05], [3.83, 4.51, 12.05], [1.03, 3.77, 13.37], [1.51, 9.35, 13.37], [0.0, 0.0, 13.75], [2.54, 5.59, 13.75], [4.04, 7.41, 14.12], [3.56, 1.82, 14.12], [0.05, 3.14, 15.43], [2.48, 8.72, 15.43], [2.9, 1.08, 15.43], [4.71, 6.67, 15.43], [4.05, 5.15, 15.43], [3.56, 10.74, 15.43], [1.28, 1.04, 15.43], [1.26, 6.63, 15.43], [3.56, 1.82, 16.75], [4.04, 7.41, 16.75], [2.54, 5.59, 17.12], [0.0, 0.0, 17.12], [1.51, 9.35, 17.49], [1.03, 3.77, 17.49], [5.02, 8.04, 18.8], [2.59, 2.45, 18.8], [2.17, 10.09, 18.8], [0.37, 4.51, 18.8], [1.03, 6.02, 18.8], [1.51, 0.44, 18.8], [3.8, 10.13, 18.8], [3.81, 4.55, 18.8], [1.03, 3.77, 20.12], [1.51, 9.35, 20.12], [0.0, 0.0, 20.49], [2.54, 5.59, 20.49], [4.04, 7.41, 20.86], [3.56, 1.82, 20.86], [0.06, 3.13, 22.16], [2.51, 8.76, 22.16], [2.91, 1.09, 22.19], [4.69, 6.63, 22.15], [4.01, 5.12, 22.16], [3.59, 10.77, 22.2], [1.29, 1.07, 22.2], [1.24, 6.6, 22.21], [3.57, 1.88, 23.47], [3.98, 7.34, 23.45], [2.54, 5.59, 23.94], [5.06, 0.05, 24.01], [1.47, 9.41, 24.07], [0.99, 3.86, 24.21], [0.07, 8.05, 25.21], [2.5, 2.42, 25.41], [2.21, 10.01, 25.45], [0.35, 4.51, 25.59], [1.05, 5.99, 25.77], [1.71, 0.38, 25.53], [3.82, 9.87, 25.37], [3.8, 4.57, 25.68], [0.97, 3.54, 26.75], [1.56, 9.05, 26.6], [2.64, 5.55, 27.67], [2.83, 3.0, 48.7], [3.67, 1.31, 48.36], [1.16, 2.24, 48.18], [1.8, 10.37, 48.16], [4.22, 4.14, 48.1], [3.16, 0.08, 47.19], [0.59, 3.48, 47.04], [4.82, 10.88, 45.97], [2.28, 3.79, 45.89], [2.24, 1.02, 45.73], [4.75, 2.42, 45.7], [0.58, 0.69, 44.51], [3.1, 2.74, 44.51], [4.02, 1.13, 43.6], [1.48, 2.29, 43.59], [1.39, 10.72, 43.37], [3.93, 3.88, 43.37], [3.1, 11.02, 42.25], [0.56, 3.57, 42.25], [2.27, 3.87, 41.12], [4.81, 10.72, 41.12], [4.72, 2.3, 40.9], [2.18, 1.12, 40.9], [3.09, 2.75, 39.98], [0.56, 0.67, 39.98], [1.42, 2.41, 38.79], [3.96, 1.01, 38.79], [3.96, 3.81, 38.6], [1.42, 10.79, 38.6], [0.56, 3.47, 37.41], [3.09, 11.13, 37.4], [2.18, 3.92, 36.49], [4.72, 10.68, 36.49], [4.81, 2.34, 36.26], [2.27, 1.08, 36.26], [0.56, 0.78, 35.14], [3.1, 2.64, 35.14], [3.93, 1.08, 34.02], [1.39, 2.34, 34.02], [1.48, 10.67, 33.79], [4.02, 3.92, 33.79], [3.12, 11.12, 32.88], [0.57, 3.49, 32.91], [4.76, 10.78, 31.67], [2.25, 3.84, 31.68], [2.32, 1.04, 31.49], [4.82, 2.46, 31.49], [0.63, 0.66, 30.32], [3.15, 2.79, 30.33], [4.33, 1.42, 29.26], [1.67, 2.17, 29.38], [1.41, 10.62, 29.29], [3.66, 3.96, 29.01], [0.33, 3.21, 28.49], [2.83, 8.58, 48.7], [3.67, 6.9, 48.36], [1.16, 7.82, 48.18], [1.8, 4.78, 48.16], [4.22, 9.72, 48.1], [3.16, 5.67, 47.19], [0.59, 9.07, 47.04], [4.82, 5.29, 45.97], [2.28, 9.38, 45.89], [2.24, 6.61, 45.73], [4.75, 8.01, 45.7], [0.58, 6.27, 44.51], [3.1, 8.33, 44.51], [4.02, 6.71, 43.6], [1.48, 7.88, 43.59], [1.39, 5.13, 43.37], [3.93, 9.46, 43.37], [3.1, 5.44, 42.25], [0.56, 9.16, 42.25], [2.27, 9.46, 41.12], [4.81, 5.14, 41.12], [4.72, 7.88, 40.9], [2.18, 6.71, 40.9], [3.09, 8.33, 39.98], [0.56, 6.26, 39.98], [1.42, 7.99, 38.79], [3.96, 6.6, 38.79], [3.96, 9.39, 38.6], [1.42, 5.2, 38.6], [0.56, 9.06, 37.41], [3.09, 5.54, 37.4], [2.18, 9.5, 36.49], [4.72, 5.09, 36.49], [4.81, 7.93, 36.26], [2.27, 6.67, 36.26], [0.56, 6.36, 35.14], [3.1, 8.23, 35.14], [3.93, 6.67, 34.02], [1.39, 7.93, 34.02], [1.48, 5.09, 33.79], [4.02, 9.51, 33.79], [3.09, 5.57, 32.86], [0.57, 9.06, 32.87], [4.74, 5.2, 31.67], [2.24, 9.39, 31.66], [2.24, 6.6, 31.46], [4.77, 8.01, 31.45], [0.51, 6.26, 30.29], [3.13, 8.37, 30.24], [4.04, 6.74, 29.29], [1.56, 7.74, 29.27], [1.1, 4.97, 29.18], [3.96, 9.39, 29.04], [0.69, 9.23, 28.26]], "relaxed_positions_A": [[4.86, 10.66, 7.3], [4.6, 8.24, 7.79], [3.61, 1.5, 7.32], [4.94, 3.19, 8.68], [2.58, 8.6, 9.07], [2.82, 1.03, 8.65], [4.88, 6.88, 8.74], [4.28, 5.37, 8.44], [3.41, 10.69, 8.9], [1.18, 0.95, 8.56], [1.39, 6.76, 8.94], [3.42, 1.92, 9.91], [4.05, 7.29, 10.15], [2.63, 5.45, 10.19], [5.04, 0.12, 10.46], [1.41, 9.44, 10.8], [0.97, 3.67, 10.72], [5.06, 7.98, 12.07], [2.58, 2.48, 12.1], [2.15, 10.13, 12.09], [0.38, 4.49, 12.03], [1.09, 5.97, 12.01], [1.51, 0.48, 12.1], [3.77, 10.17, 12.05], [3.83, 4.51, 12.05], [1.03, 3.77, 13.37], [1.51, 9.35, 13.37], [0.0, 0.0, 13.75], [2.54, 5.59, 13.75], [4.04, 7.41, 14.12], [3.56, 1.82, 14.12], [0.05, 3.14, 15.43], [2.48, 8.72, 15.43], [2.9, 1.08, 15.43], [4.71, 6.67, 15.43], [4.05, 5.15, 15.43], [3.56, 10.74, 15.43], [1.28, 1.04, 15.43], [1.26, 6.63, 15.43], [3.56, 1.82, 16.75], [4.04, 7.41, 16.75], [2.54, 5.59, 17.12], [0.0, 0.0, 17.12], [1.51, 9.35, 17.49], [1.03, 3.77, 17.49], [5.02, 8.04, 18.8], [2.59, 2.45, 18.8], [2.17, 10.09, 18.8], [0.37, 4.51, 18.8], [1.03, 6.02, 18.8], [1.51, 0.44, 18.8], [3.8, 10.13, 18.8], [3.81, 4.55, 18.8], [1.03, 3.77, 20.12], [1.51, 9.35, 20.12], [0.0, 0.0, 20.49], [2.54, 5.59, 20.49], [4.04, 7.41, 20.86], [3.56, 1.82, 20.86], [0.06, 3.13, 22.14], [2.51, 8.76, 22.15], [2.91, 1.09, 22.18], [4.69, 6.62, 22.15], [4.01, 5.12, 22.17], [3.6, 10.76, 22.21], [1.29, 1.06, 22.21], [1.24, 6.6, 22.22], [3.58, 1.88, 23.47], [3.99, 7.34, 23.45], [2.54, 5.6, 23.93], [5.06, 0.05, 24.01], [1.48, 9.41, 24.08], [0.99, 3.87, 24.21], [0.07, 8.04, 25.2], [2.5, 2.41, 25.4], [2.22, 10.0, 25.46], [0.36, 4.51, 25.59], [1.06, 5.99, 25.78], [1.71, 0.37, 25.54], [3.83, 9.87, 25.39], [3.81, 4.59, 25.69], [0.99, 3.55, 26.75], [1.57, 9.03, 26.61], [2.65, 5.56, 27.64], [2.83, 3.02, 48.72], [3.66, 1.34, 48.38], [1.15, 2.26, 48.2], [1.79, 10.4, 48.18], [4.21, 4.16, 48.12], [3.15, 0.11, 47.21], [0.58, 3.51, 47.06], [4.81, 10.91, 45.99], [2.27, 3.82, 45.91], [2.23, 1.05, 45.75], [4.74, 2.45, 45.72], [0.57, 0.71, 44.53], [3.09, 2.77, 44.53], [4.01, 1.15, 43.62], [1.47, 2.32, 43.61], [1.38, 10.74, 43.39], [3.92, 3.9, 43.39], [3.09, 11.05, 42.27], [0.55, 3.6, 42.27], [2.26, 3.9, 41.14], [4.8, 10.75, 41.14], [4.71, 2.32, 40.92], [2.17, 1.15, 40.92], [3.08, 2.77, 40.0], [0.55, 0.7, 40.0], [1.41, 2.43, 38.81], [3.95, 1.04, 38.8], [3.95, 3.83, 38.62], [1.41, 10.81, 38.62], [0.55, 3.5, 37.43], [3.09, 11.15, 37.42], [2.17, 3.94, 36.51], [4.71, 10.7, 36.51], [4.8, 2.37, 36.28], [2.26, 1.11, 36.28], [0.56, 0.8, 35.16], [3.09, 2.67, 35.16], [3.92, 1.11, 34.04], [1.38, 2.37, 34.04], [1.47, 10.7, 33.81], [4.01, 3.95, 33.81], [3.11, 11.14, 32.9], [0.56, 3.52, 32.92], [4.75, 10.8, 31.7], [2.23, 3.86, 31.7], [2.3, 1.06, 31.52], [4.81, 2.48, 31.52], [0.63, 0.67, 30.34], [3.15, 2.8, 30.35], [4.3, 1.42, 29.3], [1.64, 2.2, 29.41], [1.41, 10.64, 29.31], [3.66, 3.97, 29.04], [0.33, 3.25, 28.49], [2.83, 8.61, 48.72], [3.66, 6.93, 48.38], [1.15, 7.85, 48.2], [1.79, 4.81, 48.18], [4.21, 9.75, 48.12], [3.15, 5.7, 47.21], [0.58, 9.09, 47.06], [4.81, 5.32, 45.99], [2.27, 9.41, 45.91], [2.23, 6.63, 45.75], [4.74, 8.04, 45.72], [0.57, 6.3, 44.53], [3.09, 8.36, 44.53], [4.01, 6.74, 43.62], [1.47, 7.91, 43.61], [1.38, 5.16, 43.39], [3.92, 9.49, 43.39], [3.09, 5.46, 42.27], [0.55, 9.18, 42.27], [2.26, 9.49, 41.14], [4.8, 5.16, 41.14], [4.71, 7.91, 40.92], [2.17, 6.74, 40.92], [3.08, 8.36, 40.0], [0.55, 6.29, 40.0], [1.41, 8.02, 38.81], [3.95, 6.63, 38.8], [3.95, 9.42, 38.62], [1.41, 5.23, 38.62], [0.55, 9.08, 37.43], [3.09, 5.57, 37.42], [2.17, 9.53, 36.51], [4.71, 5.12, 36.51], [4.8, 7.96, 36.28], [2.26, 6.69, 36.28], [0.56, 6.39, 35.16], [3.09, 8.26, 35.16], [3.92, 6.7, 34.04], [1.38, 7.96, 34.04], [1.47, 5.12, 33.81], [4.01, 9.53, 33.81], [3.08, 5.59, 32.87], [0.56, 9.08, 32.88], [4.73, 5.23, 31.69], [2.22, 9.42, 31.69], [2.21, 6.62, 31.48], [4.75, 8.03, 31.47], [0.51, 6.29, 30.3], [3.11, 8.4, 30.25], [4.01, 6.76, 29.33], [1.52, 7.78, 29.3], [1.11, 5.01, 29.18], [3.95, 9.42, 29.06], [0.67, 9.27, 28.24]], "largest_force_eV_per_A": 0.067}, "notes_on_the_results": {"warnings": ["Ca₂SiO₄'s bare levels, and so the dipole, are those of its partly filled plane, and may be far from a real surface's. So may the line-up, where the crystals hardly bond.", "MgNb₂O₆'s bare levels, and so the dipole, are those of its partly filled plane, and may be far from a real surface's. So may the line-up, where the crystals hardly bond."]}, "run_times": ["structure search with the learned potential PET-MAD and D3 (192 atoms): 470 s on 16 vCPUs (AMD EPYC).", "r²SCAN+rVV10 potentials and edges of a bulk crystal in our DFT code, 2 runs (28 to 36 atoms): 7 to 15 s each on 16 vCPUs (AMD EPYC).", "HSE06 band edges of a bulk crystal in our DFT code, 2 runs (28 to 36 atoms): 15 to 21 s each on 60 vCPUs (AMD EPYC).", "r²SCAN+rVV10 relaxation of a slab in our DFT code, 3 runs (84 to 192 atoms): 66 to 1,052 s each on 16 vCPUs (AMD EPYC, Intel Xeon).", "r²SCAN+rVV10 single point of a slab in our DFT code, 3 runs (84 to 192 atoms): 46 to 158 s each on 16 vCPUs (AMD EPYC, Intel Xeon)."]}